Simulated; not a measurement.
{"material": "Pm-3m SrMg(110) on P-3m1 CaMg₂Sb₂(0001)", "family": "metals on semiconductors and insulators", "design": {"substrate": "CaMg2Sb2", "film": "SrMg", "fit": 1}, "method": "One abrupt interface between two stoichiometric slabs in vacuum, at 0 K, with the film strained to the substrate. Each crystal was relaxed beforehand in r²SCAN+rVV10 in VASP. The learned potential PET-MAD ranked its faces and endings, and with D3 chose the arrangement, and but for a ferromagnet set the film's thinning and inner displacements and each slab's far face, which DFT holds as they are. r²SCAN+rVV10 in our DFT code (PAW, 480 eV, dipole correction) relaxed up to 6 Å on each side of the interface, and the same atoms of each slab alone, for up to three pairs of endings. The values are those of the pair with the highest work of separation less what its two cuts cost in the potential. Band edges are those of the unstrained bulk crystals in HSE06, plus any spin–orbit shift from r²SCAN in VASP, lined up by the atoms' potentials in each slab's middle, and followed to the interface along any field there.", "check_against_measurements": {"summary": "The barriers were compared with published measurements on 249 pairs, whatever face was measured and with a pair's two barriers related by its measured gap, and were 0.45 eV off for electrons and 0.53 for holes (root mean square), with the largest misses on wide gaps. Their differences between two substrates under one metal beat predicting none, though for electrons only narrowly without the gaps of over 5 eV, but those between two metals on one substrate didn't: they were 0.44 eV off against 0.38, though 70% of those measured at 0.2 eV or more had the right sign. The works were compared with those of 62 pairs, mostly from liquid drops on ceramics or glass and then raised by 28% (the median by which the solid metals' calculated surface energies exceed their liquids' measured surface tensions), and were 0.76 J/m² too high on average, most of all on nitrides, SiC and diamond, and their differences were worse than predicting none (1.04 against 0.54 J/m²). The dipole is unchecked. Where two metals' barriers were calculated to differ by 0.65 eV or more, the measured difference was typically a third of that, so a ranking of metals is the calculation's, and may not hold in real contacts. The 25 electron barriers that were calculated at 0.6 eV or less, with 1.5 eV or more for holes, were 0.5 eV too low on average. About a fifth of the library was added after this comparison: most of its magnets, ordered alloys and semimetals, every crystal of over 24 atoms, and those with Pr, Nd or a noble gas. Eleven electron barriers with those metals, seven of them Cr's, were then 0.77 eV off, or 0.43 without Cr on BN, which was 2.2 eV too low. Three more were stopped unfinished.", "properties": {"electron barrier": {"bar": "missed, with an error in a change of substrate of 0.63 eV, against a bar of 0.40 and 1.31 for predicting no change", "least_change_taken_as_resolved": "0.65 eV"}, "hole barrier": {"bar": "missed, with an error in a change of substrate of 0.80 eV, against a bar of 0.40 and 1.71 for predicting no change", "least_change_taken_as_resolved": "0.8 eV"}}, "failed": {"a barrier's change between two metals on one substrate": "an error of 0.44 eV, against a bar of 0.40 and 0.38 for predicting no change", "work of separation": "an error in a change of 1.04 J/m², against a bar of 0.45 and 0.54 for predicting no change"}}, "known_limit": "Against measurements of liquid metals on crystals with a gap, this method's works of separation did worse than predicting no change. They are those of ideal, clean faces, and can be many times the measured ones, above all on diamond, SiC and nitrides.", "warnings": ["Nothing tests whether the two crystals would react, or whether this interface could be grown. Other faces, endings or oxygen contents can give very different values."], "caution": "Some of these results are doubtful; see the notes after them.", "substrate": {"formula": "CaMg2Sb2", "space_group": "P-3m1", "lattice_lengths_A": [4.652, 4.652, 7.538], "face": "(0001)", "cells_in_the_ending": 1, "outer_planes_before_relaxing": "Mg, Sb at 0.9 Å, Ca at 2.8 Å", "hse06_gap_eV": 1.17, "spin_orbit_coupling_included": true, "bare_ionisation_energy_eV": 3.88, "bare_electron_affinity_eV": 2.7}, "film": {"formula": "SrMg", "space_group": "Pm-3m", "lattice_lengths_A": [4.179, 4.179, 4.179], "face": "(110)", "cells_in_the_ending": 1, "outer_planes_before_relaxing": "SrMg, SrMg at 3.0 Å", "bare_work_function_eV": 3.03}, "fit": "4 cells of SrMg(110) on 5 of CaMg₂Sb₂(0001), with [001] along [1-100], in 93.7 Å² and 107 atoms; the film is strained by −1.6% and −3.6% in the plane and +1.2% along its normal", "values": {"electron_barrier_eV": 0.13, "hole_barrier_eV": 1.05, "work_of_separation_J_per_m2": 0.89, "shortest_distance_across_A": 2.94, "interface_dipole_eV": 0.21}, "standard_errors": {}, "definitions": {"electron_barrier_eV": "The substrate's conduction edge less the Fermi level.", "hole_barrier_eV": "The Fermi level less the substrate's valence edge.", "work_of_separation_J_per_m2": "The energy to part the interface into two relaxed slabs, with the film still strained.", "shortest_distance_across_A": "The shortest distance between an atom of the substrate and one of the film.", "interface_dipole_eV": "How far joining raises the film's levels against the substrate's, from where a common vacuum level puts them."}, "search": ["the learned potential PET-MAD, with D3's dispersion, relaxed 32 placings, and has a work of separation of 0.96 J/m² for this one", "CaMg₂Sb₂ ends, before relaxing and in one cell of its face, in Mg, Sb at 0.9 Å, Ca at 2.8 Å", "SrMg ends, before relaxing and in one cell of its face, in SrMg, SrMg at 3.0 Å"], "other_endings": [], "bonding": "shortest distance across 2.94 Å (Mg–Mg, the film's atom first); contacts within 1.17 times their covalent radii and 0.7 Å of both atoms' shortest: Mg–Mg 4.3 per nm² at 2.94–3.21 Å, Sr–Mg 7.5 per nm² at 3.22–3.59 Å, Sr–Sb 7.5 per nm² at 3.35–3.81 Å", "structure": {"cell_A": [[0.0, 8.057, 0.0], [-11.63, -4.029, 0.0], [0.0, 0.0, 44.8]], "symbols": "Mg Sb Ca Sb Mg Mg Sb Ca Sb Mg Mg Sb Ca Sb Mg Mg Sb Ca Sb Mg Mg Sb Ca Sb Mg Mg Sb Ca Sb Mg Mg Sb Ca Sb Mg Mg Sb Ca Sb Mg Mg Sb Ca Sb Mg Mg Sb Ca Sb Mg Mg Sb Ca Sb Mg Mg Sb Ca Sb Mg Mg Sb Ca Sb Mg Mg Sb Ca Sb Mg Mg Sb Ca Sb Mg Sr Mg Sr Mg Sr Mg Sr Mg Sr Mg Sr Mg Sr Mg Sr Mg Sr Mg Sr Mg Sr Mg Sr Mg Sr Mg Sr Mg Sr Mg Sr Mg", "substrate_atoms": 75, "positions_from_the_learned_potential_A": [[-6.98, 1.35, 6.61], [-9.3, 2.69, 7.2], [-9.3, 0.0, 9.16], [-6.98, 1.34, 10.98], [-9.3, 2.69, 11.91], [-6.98, 1.34, 13.89], [-9.3, 2.69, 14.82], [-9.3, 0.0, 16.67], [-6.98, 1.34, 18.52], [-9.3, 2.69, 19.45], [-6.98, 1.34, 21.43], [-9.32, 2.68, 22.35], [-9.48, 0.06, 24.17], [-7.13, 1.31, 25.97], [-9.5, 2.58, 27.24], [-2.33, 1.35, 6.61], [-4.65, 2.69, 7.2], [-4.65, 0.0, 9.16], [-2.33, 1.34, 10.98], [-4.65, 2.69, 11.91], [-2.33, 1.34, 13.89], [-4.65, 2.69, 14.82], [-4.65, 0.0, 16.67], [-2.33, 1.34, 18.52], [-4.65, 2.69, 19.45], [-2.33, 1.34, 21.43], [-4.65, 2.74, 22.3], [-4.63, 0.24, 23.94], [-2.18, 1.32, 26.05], [-4.68, 1.98, 27.08], [-4.65, 5.38, 6.61], [-6.98, -1.34, 7.2], [-6.97, 4.03, 9.16], [-4.65, 5.37, 10.98], [-6.98, -1.34, 11.91], [-4.65, 5.37, 13.89], [-6.98, -1.34, 14.82], [-6.98, 4.03, 16.67], [-4.65, 5.37, 18.52], [-6.98, -1.34, 19.45], [-4.65, 5.37, 21.43], [-6.98, -1.37, 22.52], [-6.99, 3.81, 24.14], [-4.71, 4.99, 26.4], [-6.83, -1.43, 25.7], [-9.31, -2.68, 6.61], [-0.0, 2.69, 7.2], [-11.63, -4.03, 9.16], [-9.3, -2.69, 10.98], [0.0, 2.69, 11.91], [-9.3, -2.69, 13.89], [0.0, 2.69, 14.82], [0.0, 0.0, 16.67], [-9.3, -2.69, 18.52], [0.0, 2.69, 19.45], [-9.3, -2.69, 21.43], [-11.63, -1.36, 22.36], [-11.48, 4.05, 24.21], [-9.12, -2.82, 26.28], [-11.36, -1.38, 26.93], [-0.0, 5.38, 6.61], [-2.33, 6.72, 7.2], [-2.32, 4.03, 9.16], [-11.63, 1.34, 10.98], [-2.33, 6.71, 11.91], [-11.63, 1.34, 13.89], [-2.33, 6.71, 14.82], [-2.33, 4.03, 16.67], [-11.63, 1.34, 18.52], [-2.33, 6.71, 19.45], [-11.63, 1.34, 21.43], [-2.33, 6.69, 22.51], [-2.33, 3.85, 24.16], [-0.17, 5.34, 26.25], [-2.57, 6.65, 25.92], [-9.95, 3.55, 38.19], [-1.23, 5.57, 37.92], [-1.22, 7.58, 35.09], [-9.93, 1.54, 35.25], [-9.9, 3.44, 32.01], [-1.23, 5.43, 31.78], [-1.15, -0.27, 28.92], [-10.74, 0.87, 29.38], [-4.13, 3.55, 38.19], [-7.04, 1.54, 37.92], [-7.03, 3.55, 35.09], [-4.12, 1.54, 35.25], [-4.26, 3.67, 32.26], [-6.9, 1.43, 32.03], [-6.92, 3.84, 28.86], [-4.4, 1.31, 29.88], [-9.95, -0.47, 38.19], [-1.23, 1.54, 37.92], [-1.22, 3.55, 35.09], [-9.93, -2.49, 35.25], [-9.98, -0.53, 32.35], [-1.34, 1.72, 31.8], [-2.26, 3.75, 28.69], [-10.05, -2.28, 29.45], [-4.13, -0.47, 38.19], [-7.04, 5.57, 37.92], [-7.03, -0.48, 35.09], [-4.12, 5.57, 35.25], [-4.02, -0.55, 32.42], [-7.06, -2.25, 31.79], [-7.45, -0.07, 28.94], [-4.44, 6.3, 29.32]], "relaxed_positions_A": [[-6.98, 1.35, 6.61], [-9.3, 2.69, 7.2], [-9.3, 0.0, 9.16], [-6.98, 1.34, 10.98], [-9.3, 2.69, 11.91], [-6.98, 1.34, 13.89], [-9.3, 2.69, 14.82], [-9.3, 0.0, 16.67], [-6.98, 1.34, 18.52], [-9.3, 2.69, 19.45], [-6.98, 1.34, 21.43], [-9.33, 2.67, 22.33], [-9.47, 0.03, 24.2], [-7.15, 1.32, 25.98], [-9.57, 2.62, 27.28], [-2.33, 1.35, 6.61], [-4.65, 2.69, 7.2], [-4.65, 0.0, 9.16], [-2.33, 1.34, 10.98], [-4.65, 2.69, 11.91], [-2.33, 1.34, 13.89], [-4.65, 2.69, 14.82], [-4.65, 0.0, 16.67], [-2.33, 1.34, 18.52], [-4.65, 2.69, 19.45], [-2.33, 1.34, 21.43], [-4.65, 2.69, 22.32], [-4.58, 0.1, 24.06], [-2.19, 1.34, 26.08], [-4.7, 2.11, 27.07], [-4.65, 5.38, 6.61], [-6.98, -1.34, 7.2], [-6.97, 4.03, 9.16], [-4.65, 5.37, 10.98], [-6.98, -1.34, 11.91], [-4.65, 5.37, 13.89], [-6.98, -1.34, 14.82], [-6.98, 4.03, 16.67], [-4.65, 5.37, 18.52], [-6.98, -1.34, 19.45], [-4.65, 5.37, 21.43], [-6.98, -1.35, 22.42], [-7.01, 3.86, 24.14], [-4.76, 4.97, 26.22], [-6.9, -1.43, 26.01], [-9.31, -2.68, 6.61], [-0.0, 2.69, 7.2], [-11.63, -4.03, 9.16], [-9.3, -2.69, 10.98], [0.0, 2.69, 11.91], [-9.3, -2.69, 13.89], [0.0, 2.69, 14.82], [0.0, 0.0, 16.67], [-9.3, -2.69, 18.52], [0.0, 2.69, 19.45], [-9.3, -2.69, 21.43], [-11.64, -1.36, 22.35], [-11.61, 3.98, 24.25], [-9.23, -2.84, 26.13], [-11.37, -1.35, 27.02], [-0.0, 5.38, 6.61], [-2.33, 6.72, 7.2], [-2.32, 4.03, 9.16], [-11.63, 1.34, 10.98], [-2.33, 6.71, 11.91], [-11.63, 1.34, 13.89], [-2.33, 6.71, 14.82], [-2.33, 4.03, 16.67], [-11.63, 1.34, 18.52], [-2.33, 6.71, 19.45], [-11.63, 1.34, 21.43], [-2.32, 6.7, 22.36], [-2.35, 3.97, 24.23], [-0.24, 5.37, 26.25], [-2.73, 6.72, 26.73], [-9.81, 3.55, 38.31], [-1.09, 5.57, 38.04], [-1.08, 7.58, 35.2], [-9.8, 1.54, 35.36], [-9.77, 3.46, 32.12], [-1.08, 5.35, 31.95], [-1.06, -0.18, 29.23], [-10.72, 0.93, 29.52], [-3.99, 3.55, 38.31], [-6.9, 1.54, 38.04], [-6.9, 3.55, 35.2], [-3.98, 1.54, 35.36], [-4.18, 3.68, 32.37], [-6.77, 1.39, 32.22], [-6.93, 3.93, 28.89], [-4.39, 1.39, 29.9], [-9.81, -0.48, 38.31], [-1.09, 1.54, 38.04], [-1.08, 3.55, 35.2], [-9.8, -2.49, 35.36], [-9.82, -0.53, 32.5], [-1.23, 1.92, 31.92], [-2.26, 3.82, 28.79], [-9.96, -2.2, 29.52], [-3.99, -0.48, 38.31], [-6.9, 5.57, 38.04], [-6.9, -0.48, 35.2], [-3.98, 5.56, 35.36], [-3.79, -0.51, 32.52], [-6.88, -2.12, 31.75], [-7.43, 0.13, 29.1], [-4.44, 6.35, 29.42]], "largest_force_eV_per_A": 0.05}, "notes_on_the_results": {"warnings": ["The interface has rearranged, moving an atom of Sr in SrMg by 1.3 Å. The work includes that, and another search could end elsewhere."]}, "run_times": ["structure search with the learned potential PET-MAD and D3 (107 atoms): 154 s on 16 vCPUs (AMD EPYC).", "r²SCAN+rVV10 potentials and edges of a bulk crystal in our DFT code (5 atoms): 6 s on 16 vCPUs (Intel Xeon).", "HSE06 band edges of a bulk crystal in our DFT code (5 atoms): 7 s on 16 vCPUs (AMD EPYC).", "r²SCAN+rVV10 relaxation of a slab in our DFT code, 2 runs (32 to 107 atoms): 34 to 1,327 s each on 16 vCPUs (AMD EPYC).", "r²SCAN+rVV10 single point of a slab in our DFT code, 2 runs (32 to 107 atoms): 101 to 1,034 s each on 16 vCPUs (AMD EPYC, Intel Xeon).", "r²SCAN+rVV10 relaxation of a slab in our DFT code (75 atoms): 44 s on 16 vCPUs (Intel Xeon).", "r²SCAN+rVV10 single point of a slab in our DFT code (75 atoms): 54 s on 16 vCPUs (AMD EPYC)."]}